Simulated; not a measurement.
{"property": "local vibrational modes of a defect", "host": "polar orthorhombic HfO₂", "formula": "HfO2", "defect": "Y on a site of Hf paired with an interstitial H", "symbol": "Y_Hf–H_i", "charge": "0", "space_group_of_the_host": "Pca2_1", "series": ["Local modes of an interstitial H paired with another defect, in polar orthorhombic HfO₂", "Local modes of Y_Hf–H_i in polar orthorhombic HfO₂, by charge", "Local modes of Y_Hf–H_i(0) across hosts"], "method": "Every value is calculated by DFT, and not measured, in the plane-wave PAW program VASP 6.6.1, and is in the meta-GGA r²SCAN unless it's under another method's name. The cell has 96 sites, on the lattice of r²SCAN in our DFT code, with one mean-value k-point, a cutoff of 500 eV and the PAW files H_GW, Hf_sv_GW, O_GW_new and Y_sv. Each run began with a rough one in PBEsol. The form and spin that it starts from were the lowest at this charge in HSE06, in a search of many sites, shapes and spins in our DFT code, on an earlier build, in which this charge is stable for some Fermi levels. That leaves out states whose carrier spreads into the host's bands. Such a search misses a lower form in about 4% of cases. r²SCAN relaxed that start, and moved the light atom (H#1) by ±0.02 Å along three axes. The other force constants began as the perfect supercell's in r²SCAN, with guessed springs for new bonds. Those that a local mode needs were then calculated, by further moves along it, until at least 95% of it lay along calculated moves. That analysis is by our own code. To compare methods, the screened hybrid HSE06 and the GGAs PBEsol and RPBE were each set to relax the defect in that cell, and to move it there along the highest of those modes, up to three (only the highest of a degenerate set), allowing for a small change in their shape. All keep that one lattice. Each method's own would change its values. A stretch's anharmonic levels solve Schrödinger's equation on r²SCAN's curve along that mode alone. That leaves out its coupling to bends, rotation and the neighbours' own motion, which matters most for H between two atoms or in a strong hydrogen bond. There is no dispersion term, spin–orbit coupling, temperature or zero-point expansion of the lattice.", "lab_check": "For modes of H, r²SCAN passed a check against 43 measured lines, mostly stretches, in Si, Ge, III–V and II–VI compounds and oxides. Taking the anharmonic fundamental where one is given, it was 3.3% off on average and 12% at worst, and its changes between defects in one host were 15% off, with the right sign in all 61 that were over 3%. Ten of those stretches have only a harmonic value, which was 5% too high on average. With the same anharmonic shifts, HSE06 was about 4% off (mostly too high), PBEsol 6% (mostly too low) and RPBE 3%. Over both H and heavier atoms, 45 isotope shifts were 4.6% off. Most of the measured lines were read in abstracts, reviews and tables, and no mode in a gap of the host's bands was among them.", "known_error": "In 95 defects in oxides, nitrides and other crystals with wide gaps, a cell of about twice this size changed local modes by 0.5% on average and 2.6% at most, but for one that relaxed otherwise. A 2×2×2 k-mesh changed those of about 120 defects by 0.2% on average and 3% at most. Harder PAW files at 950 eV changed 115 defects' modes by 0.5% on average and 7% at most. Moving every atom changed three defects' by at most 0.2%. A mode near a band's edge can count as local in one cell and not in another, and one can be missed if it's weakly localised, above all in a gap, or if it lies mostly on a displaced neighbour. Under 1,000 cm⁻¹ HSE06's values, which come from its forces, are now and then rough. ", "definitions": "A local mode here lies outside the perfect crystal's phonon bands (over 1% above their top, or in a gap and 2.5% clear of them), and has at least 30% of its kinetic energy on the light atoms and their neighbours. The defect's other atoms may have modes of their own, which are given apart, and only where they were calculated and lie over 2% above the bands. The point group is that of the atoms within about 3 Å of the defect, to 0.05 Å. Modes that it makes degenerate are given as one, at their mean, since the cell's shape and its k-points can split them, and can lower the point group too. Wavenumbers are harmonic unless they're called anharmonic, and are for each element's commonest isotope. Whether a mode shows in infrared absorption or Raman scattering isn't calculated. A light atom's force constants and own wavenumbers are with every other atom held, along its three principal axes, and aren't lines of a spectrum. Its quartiles are those of the wavenumbers among which its kinetic energy along that axis is shared once all atoms move. Inside the host's bands these are rough, since they rest mostly on the perfect crystal's force constants, and are no sharp lines. A small v is a vacancy.", "structure_in_r²SCAN": {"shape": "One H lies between the sites, with 1 O at 0.97 Å. One Y lies on a 7-fold site of Hf, with 7 O at 2.14 to 2.35 Å and 1 H at 2.78 Å. Those two atoms are 2.78 Å apart.", "point_group": "C1", "atoms_Å": {"H#1": "0.000 0.000 0.000", "O#2": "-0.712 0.558 -0.356", "Hf#3": "-0.335 -0.502 -2.333", "Hf#4": "0.066 2.412 0.342", "Y#5": "-2.720 -0.431 0.350", "O#6": "1.054 -1.339 -0.951"}, "largest_force_left_eV/Å": 0.003}, "electrons_in_r²SCAN": {"net_spin_μB": 0, "least_gap_within_one_spin_at_the_k_point_eV": 5.06, "energies_of_other_net_spins_above_it_unrelaxed_eV": {"2 μB": 5.07}}, "top_of_the_host's_phonon_bands_in_r²SCAN": "786 cm⁻¹, from the force constants of a perfect cell of 144 sites. Those lack the long-range field of the longest longitudinal optical waves, which may lie higher, or in a gap. Without that field a gap among the optical bands can also close, and a mode in it then isn't listed.", "local_modes": [{"r²SCAN_wavenumber_cm⁻¹": 3588, "degeneracy": 1, "lies": "356% above the host's phonon bands", "motion": "It mainly stretches O#2–H#1.", "shares_of_its_kinetic_energy": {"H#1": 0.94, "O#2": 0.06}, "moves_for_a_longest_of_1": {"H#1": "0.73 -0.57 0.39", "O#2": "-0.04 0.03 -0.02"}, "changes_of_bonds_with_those_moves": {"H#1–O#2": 1.06, "H#1–Hf#3": 0.36, "H#1–Hf#4": 0.49}, "isotopes_in_r²SCAN": [{"change": "D in place of H at H#1", "wavenumber_cm⁻¹": 2609, "shift_cm⁻¹": -979.9, "ratio_of_H's_to_D's": 1.376}, {"change": "¹⁸O in place of ¹⁶O at O#2", "wavenumber_cm⁻¹": 3577, "shift_cm⁻¹": -11.1}], "anharmonic_in_r²SCAN": {"fundamental_cm⁻¹": 3405, "change_from_the_harmonic_%": -5.1, "first_overtone_cm⁻¹": 6617, "fundamental_with_D_cm⁻¹": 2512, "ratio_of_H's_to_D's": 1.355, "change_in_O#2–H#1_in_Å_and_energy_in_eV": ["-0.253 2.917", "-0.127 0.497", "0.000 0.000", "0.127 0.269", "0.253 0.818", "0.380 1.417", "0.507 1.963"]}, "by_method_cm⁻¹": {"r²SCAN": 3588, "HSE06": 3662, "PBEsol": 3376, "RPBE": 3497}, "methods'_range_as_%_of_their_mean": 8.1}, {"r²SCAN_wavenumber_cm⁻¹": 967, "degeneracy": 1, "lies": "23% above the host's phonon bands", "motion": "H#1 moves across its bond to O#2: a bend, or wag.", "shares_of_its_kinetic_energy": {"H#1": 0.92, "O#2": 0.04}, "moves_for_a_longest_of_1": {"H#1": "-0.31 -0.77 -0.56", "O#2": "0.02 0.04 0.02"}, "changes_of_bonds_with_those_moves": {"H#1–Hf#3": -0.75, "H#1–Hf#4": 0.85}, "isotopes_in_r²SCAN": [{"change": "D in place of H at H#1", "no_value": "It then mixes with other modes, or no longer counts as local."}, {"change": "¹⁸O in place of ¹⁶O at O#2", "wavenumber_cm⁻¹": 964, "shift_cm⁻¹": -2.1}], "by_method_cm⁻¹": {"r²SCAN": 967, "HSE06": 977, "PBEsol": 930, "RPBE": 934}, "methods'_range_as_%_of_their_mean": 5.0}], "light_atoms_in_r²SCAN": [{"atom": "H#1", "neighbours_Å": {"O#2": 0.972, "Hf#3": 2.409, "Hf#4": 2.437}, "nearest_N_O_or_F_that_it_faces": "O#6, at 1.95 Å from it and 2.66 Å from O#2, with an angle of 128° at the H", "principal_axes": [{"axis": "-0.73 0.57 -0.39", "force_constant_eV/Å²": 45.1, "own_wavenumber_cm⁻¹": 3488, "quartiles_cm⁻¹": [3590, 3590, 3590]}, {"axis": "0.31 0.77 0.56", "force_constant_eV/Å²": 3.29, "own_wavenumber_cm⁻¹": 942, "quartiles_cm⁻¹": [970, 970, 970]}, {"axis": "0.62 0.29 -0.73", "force_constant_eV/Å²": 1.89, "own_wavenumber_cm⁻¹": 713, "quartiles_cm⁻¹": [700, 750, 770]}], "harmonic_zero_point_energy_saved_by_D_meV": 91}], "bonds_by_method_Å": {"H#1–O#2": {"r²SCAN": 0.972, "HSE06": 0.969, "PBEsol": 0.99, "RPBE": 0.979}, "H#1···O#6": {"r²SCAN": 1.952, "HSE06": 1.953, "PBEsol": 1.898, "RPBE": 1.936}}, "host_crystal": {"primitive_cell_Å": ["0.0000 5.0301 0.0000", "0.0000 0.0000 5.0588", "5.2461 0.0000 0.0000"], "supercell_matrices": {"96 sites": [[0, 0, 2], [1, 2, 0], [-2, 0, 1]]}}, "run_times": ["r²SCAN relaxation, force constants and local modes, in VASP, in the small cell (97 atoms): 4,449 s on 16 vCPUs (AMD EPYC).", "HSE06 relaxation and displacements, in VASP, in the small cell (97 atoms): 3,799 s on 32 vCPUs (AMD EPYC).", "PBEsol relaxation and displacements, in VASP, in the small cell (97 atoms): 695 s on 16 vCPUs (Intel Xeon).", "RPBE relaxation and displacements, in VASP, in the small cell (97 atoms): 848 s on 16 vCPUs (AMD EPYC).", "r²SCAN single point at another spin, in VASP, in the small cell (97 atoms): 412 s on 32 vCPUs (AMD EPYC)."]}